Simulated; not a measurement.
{"formula": "TiTaMn", "space_group": "Imma", "property": "Bader charges", "method": {"name": "r²SCAN, with Bader's analysis of the density", "program": "our DFT code", "known_error": "In our tests on over 100 crystals, our DFT code's and VASP's mean charges of an element differed by 0.01 e in the median, and by about 0.3 e at most, in perchlorates, where our DFT code's match a calculation with all the electrons."}, "notes": ["A Bader charge is not an oxidation state: in a salt it's usually smaller, and in an alloy it also counts how the atoms share the space.", "Our own script averages the atoms' charges, and gives any maximum of the density on a bond between two like atoms of a non-metal or metalloid to those atoms.", "Electrons between the atoms, as in an electride, count as an atom's unless the density has a maximum there.", "The values leave out spin–orbit coupling.", "The remaining notes are on the crystal's structure and ground state.", "r²SCAN can give a metal moments that are too large, or that the real one lacks, and can choose the wrong order."], "values": {"mean_charges_e": {"Ti": 1.21, "Ta": -0.35, "Mn": -0.86}, "mean_basin_volumes_Å3": {"Ti": 11.8, "Ta": 19.8, "Mn": 16.5}}, "structure": {"cell": {"a": 5.161, "b": 5.394, "c": 6.923}, "sites": [["Ti", "4e", 0, 0.25, 0.6178], ["Ta", "4a", 0, 0, 0], ["Mn", "4c", 0.25, 0.25, 0.25]], "relaxed_in": "r²SCAN", "starting_structure": "a guess, made by putting other elements into a known structure and scaling its cell"}, "ground_state": {"method": "r²SCAN", "program": "our DFT code", "energy_above_hull_meV_per_atom": 123, "magnetic_order": "ferrimagnetic"}, "run_times": {"this_property": ["Our DFT code, r²SCAN single point with Bader charges (6 atoms, 10×10×10 k-mesh, spin-polarised): 15 s on 16 vCPUs (AMD EPYC)."]}}